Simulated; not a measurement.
{"formula": "Y5As2O10Br", "space_group": "C2/m", "property": "phonon spectrum", "method": {"name": "harmonic phonons by finite displacements in r²SCAN", "program": "Our DFT code for the forces and phonopy 4.13 for the interpolation, with our own scripts for the force constants and sums", "known_error": "In our tests of r²SCAN, 11 of 136 crystals with a measured structure had an imaginary mode, and in 7 crystals whose lowest mode was at 20i to 73i cm⁻¹, VASP's lay within 9 cm⁻¹ of it."}, "notes": ["The force constants are from frozen waves at 6 distinct wavevectors, on a superlattice that is at least 11 Å across.", "The LO–TO splitting is from Born charges and ε∞ found by perturbation theory in our DFT code with r²SCAN.", "The optical frequencies at Γ are without the shift of the longitudinal modes.", "The zone's boundary is listed only where a wave doubles the cell.", "The dispersion's lines are in the reciprocal axes of the conventional cell, and run from Γ up to the wave that doubles the primitive cell. A point with * is interpolated, which is least sure for the lowest branches, and can make a real mode imaginary. At ζ = 0 the longitudinal modes have their shift for that direction.", "A negative frequency is an imaginary one.", "Wavevectors q are in the reciprocal axes of the conventional cell.", "The remaining notes are on the crystal's structure and ground state.", "The gap in r²SCAN is typically 20 to 30% too narrow, by our tests."], "caution": "Some of these results are doubtful; see the notes after them.", "values": {"has_imaginary_modes": true, "most_imaginary_frequency_cm-1": -21, "most_imaginary_at": "q = (1/2, 1/2, 0)", "highest_frequency_cm-1": 792, "optical_frequencies_at_gamma_cm-1": [43, 63, 96, 112, 124, 139, 145, 150, 150, 154, 155, 180, 190, 191, 192, 202, 210, 220, 225, 228, 232, 246, 250, 250, 262, 268, 297, 304, 325, 328, 337, 342, 351, 369, 370, 398, 401, 417, 439, 457, 466, 496, 534, 550, 557, 574, 578, 630, 664, 725, 771], "highest_longitudinal_frequency_at_gamma_cm-1": 792, "frequencies_at_zone_boundary_cm-1": {"q = (1/2, 1/2, 0)": [-21, 84, 85, 97, 110, 113, 113, 118, 132, 139, 144, 151, 153, 162, 164, 172, 172, 195, 212, 218, 218, 228, 235, 238, 246, 262, 264, 272, 283, 304, 322, 339, 342, 363, 366, 384, 384, 396, 421, 421, 433, 448, 451, 488, 501, 502, 533, 551, 612, 615, 630, 663, 746, 752], "q = (1/2, 1/2, 1/2)": [-14, 84, 88, 99, 108, 110, 117, 120, 130, 135, 141, 145, 155, 158, 163, 170, 189, 205, 206, 218, 218, 223, 232, 241, 249, 253, 263, 268, 285, 305, 330, 338, 341, 360, 365, 384, 388, 396, 420, 420, 438, 445, 451, 486, 498, 508, 540, 547, 607, 613, 643, 651, 748, 750], "q = (0, 0, 1/2)": [34, 47, 50, 58, 76, 97, 98, 127, 128, 138, 141, 152, 154, 157, 165, 183, 187, 193, 198, 220, 225, 228, 235, 238, 241, 255, 259, 266, 285, 295, 304, 323, 325, 334, 344, 344, 371, 371, 407, 419, 423, 456, 459, 476, 535, 549, 558, 569, 572, 583, 656, 664, 736, 771], "q = (1, 0, 0)": [37, 49, 79, 88, 88, 92, 107, 119, 121, 135, 138, 155, 157, 158, 164, 180, 184, 195, 203, 210, 227, 227, 231, 233, 241, 255, 258, 270, 276, 279, 303, 312, 333, 342, 346, 362, 380, 380, 388, 394, 423, 457, 461, 494, 515, 531, 550, 562, 568, 581, 659, 695, 747, 790], "q = (1, 0, 1/2)": [40, 50, 84, 88, 90, 93, 110, 116, 135, 145, 149, 151, 153, 158, 164, 170, 178, 184, 195, 208, 218, 222, 233, 236, 246, 252, 257, 276, 285, 300, 300, 311, 332, 343, 352, 360, 377, 380, 392, 411, 413, 457, 461, 493, 512, 520, 554, 558, 559, 582, 675, 683, 750, 786]}, "dispersion_cm-1": {"(ζ, 0, 0)": {"ζ = 0": [0, 0, 0, 46, 63, 96, 117, 124, 139, 145, 150, 150, 154, 155, 180, 190, 191, 192, 208, 210, 220, 227, 228, 232, 246, 250, 250, 268, 270, 304, 325, 328, 328, 337, 342, 369, 370, 381, 398, 417, 426, 451, 457, 466, 523, 534, 550, 557, 574, 578, 664, 681, 771, 778], "ζ = 1/2*": [37, 47, 54, 57, 95, 106, 110, 120, 121, 134, 139, 149, 159, 165, 169, 174, 180, 191, 210, 213, 217, 224, 237, 240, 246, 257, 257, 261, 269, 304, 307, 315, 331, 338, 344, 365, 378, 381, 392, 406, 428, 448, 459, 482, 522, 530, 551, 559, 572, 579, 661, 687, 758, 787], "ζ = 1": [37, 49, 79, 88, 88, 92, 107, 119, 121, 135, 138, 155, 157, 158, 164, 180, 184, 195, 203, 210, 227, 227, 231, 233, 241, 255, 258, 270, 276, 279, 303, 312, 333, 342, 346, 362, 380, 380, 388, 394, 423, 457, 461, 494, 515, 531, 550, 562, 568, 581, 659, 695, 747, 790]}, "(0, ζ, 0)": {"ζ = 0": [0, 0, 0, 43, 79, 96, 112, 124, 142, 145, 150, 151, 154, 155, 180, 190, 191, 192, 202, 210, 220, 225, 228, 232, 250, 250, 250, 262, 268, 297, 311, 325, 328, 342, 351, 369, 370, 398, 401, 402, 439, 457, 457, 466, 496, 534, 557, 574, 578, 630, 658, 664, 725, 771], "ζ = 1/2*": [-20, 73, 89, 100, 110, 111, 116, 125, 128, 141, 144, 144, 150, 156, 167, 174, 177, 198, 210, 217, 224, 228, 233, 240, 248, 258, 262, 273, 276, 302, 322, 336, 356, 359, 374, 377, 389, 394, 416, 423, 433, 442, 456, 479, 501, 525, 527, 544, 605, 619, 629, 673, 740, 752], "ζ = 1": [37, 49, 79, 88, 88, 92, 107, 119, 121, 135, 138, 155, 157, 158, 164, 180, 184, 195, 203, 210, 227, 227, 231, 233, 241, 255, 258, 270, 276, 279, 303, 312, 333, 342, 346, 362, 380, 380, 388, 394, 423, 457, 461, 494, 515, 531, 550, 562, 568, 581, 659, 695, 747, 790]}, "(0, 0, ζ)": {"ζ = 0": [0, 0, 0, 55, 63, 96, 112, 124, 139, 146, 150, 150, 154, 155, 181, 190, 191, 192, 210, 220, 221, 228, 231, 232, 246, 250, 250, 264, 268, 304, 307, 325, 328, 337, 342, 358, 369, 370, 398, 417, 426, 457, 466, 466, 534, 550, 557, 570, 577, 578, 656, 664, 736, 771], "ζ = 1/4*": [20, 34, 47, 59, 64, 96, 96, 134, 134, 138, 145, 151, 154, 158, 175, 183, 189, 193, 206, 217, 223, 229, 231, 236, 240, 254, 258, 263, 275, 303, 304, 324, 327, 335, 343, 351, 370, 371, 403, 418, 425, 457, 460, 473, 534, 550, 558, 569, 573, 582, 656, 664, 736, 772], "ζ = 1/2": [34, 47, 50, 58, 76, 97, 98, 127, 128, 138, 141, 152, 154, 157, 165, 183, 187, 193, 198, 220, 225, 228, 235, 238, 241, 255, 259, 266, 285, 295, 304, 323, 325, 334, 344, 344, 371, 371, 407, 419, 423, 456, 459, 476, 535, 549, 558, 569, 572, 583, 656, 664, 736, 771]}}, "density_of_states": {"bin_width_cm-1": 40, "percent_of_modes": [1, 3, 8, 12, 8, 11, 9, 4, 6, 8, 4, 4, 4, 3, 4, 2, 2, 1, 3, 1], "percent_imaginary": 0.5}, "mean_frequency_cm-1": null, "zero_point_energy_meV_per_atom": null, "vibrational_entropy_J_per_K_mol_atoms": null, "isochoric_heat_capacity_J_per_K_mol_atoms": null}, "structure": {"cell": {"a": 11.992, "b": 5.542, "c": 8.761, "beta": 115.49}, "sites": [["Y", "2a", 0, 0, 0], ["Y", "4i", 0.257, 0, 0.8809], ["Y", "4i", 0.4999, 0, 0.2895], ["As", "4i", 0.2166, 0, 0.3919], ["O", "4i", 0.3668, 0, 0.4064], ["O", "8j", 0.1194, 0.2525, 0.9117], ["O", "8j", 0.1425, 0.238, 0.2409], ["Br", "2c", 0, 0, 0.5]], "relaxed_in": "r²SCAN", "starting_structure": "a guess, made by putting other elements into another crystal's structure, and relaxing or resizing it with learned potentials"}, "ground_state": {"method": "r²SCAN", "program": "our DFT code", "energy_above_hull_meV_per_atom": 3, "magnetic_order": "none"}, "notes_on_the_results": {"notes": ["There are imaginary modes at 2 of the 6 wavevectors that were calculated. The lowest calculated mode is 21i cm⁻¹ at q = (1/2, 1/2, 0). It has 91% of its kinetic energy on Br. Br moves furthest. So the crystal would probably distort at 0 K, unless zero-point motion prevents it. Heat can make such a structure stable, which harmonic phonons can't show.", "The sums over the modes don't count as values, since they need every mode to be real. With every imaginary mode, which is 0.5% of all, taken as a real one of the same size, the sums over the zone give a mean frequency of 312 cm⁻¹, a zero-point energy of 58.0 meV per atom, and at 298 K an entropy of 22.7 and a heat capacity of 20.1 J/(K·mol of atoms). The lowest gap in the spectrum runs from 698 to 725 cm⁻¹."]}, "run_times": {"this_property": ["Our DFT code, r²SCAN single point (18 atoms, 96 k-points): 48 s on 4 vCPUs (Intel Xeon).", "Our DFT code, r²SCAN single point, 144 runs: from 8 s (18 atoms, 96 k-points) to 50 s (36 atoms, 48 k-points) on 16 vCPUs, summing to 67 min.", "Our DFT code, r²SCAN DFPT permittivity and Born charges with their ground state (18 atoms, 45 k-points, further k-points of its own for the field's response): 16 s on 16 vCPUs (AMD EPYC).", "phonopy, phonon spectrum and thermal properties from given force constants (18 atoms): 7 s on 4 vCPUs (AMD EPYC).", "phonopy, phonon density of states from given force constants (18 atoms): 4 s on 4 vCPUs (AMD EPYC).", "phonopy, phonon dispersion from given force constants (18 atoms): 1 s on 4 vCPUs (AMD EPYC).", "Together these used 18 vCPU-hours."]}}